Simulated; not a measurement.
{"material": "amorphous Si₅₈Sr₄₂ oxide", "family": "silicate, aluminate and oxynitride glasses", "design": {"Al": 0, "Mg": 0, "Sr": 42, "La": 0, "Y": 0, "Sc": 0, "Ta": 0, "Ti": 0, "nitrogen": 0}, "nominal_atomic_percent": {"Si": 22.48, "Sr": 16.28, "O": 61.24}, "method": "One small cell of this glass, which a learned potential quenched from the melt. r²SCAN in the DFT code relaxed the atoms without spin, in a cell whose volume the potential had set, and HSE06 was run on the result. A gap lies between a cell's highest filled and lowest empty levels at Γ, so tail and defect states count. The formation energy is from the elements' crystals and O₂ and N₂ molecules, with no correction. The quench is many orders of magnitude faster than any real melt's, and the glass has no hydrogen or pores, so a deposited film may be denser or lighter. This composition may crystallise or unmix when it is really melted.", "check_against_measurements": "None of these values has been checked against measurements.", "atoms_in_the_cell": {"O": 49, "Si": 18, "Sr": 13}, "shows_crystalline_order": false, "formation_energy_ev_per_atom": -3.124, "r2scan_gap_ev": 4.609, "hse06_gap_ev": 5.678, "relaxation": {"converged": true, "steps": 9, "energy_change_ev": -0.135, "largest_force_left_ev_per_angstrom": 0.038}, "structure_from_the_learned_potential": {"cubic_cell_side_angstrom": 10.67, "positions_angstrom": {"O": [[4.94, 4.353, 7.131], [10.615, 1.626, 7.464], [2.024, 5.143, 8.197], [1.519, 5.907, 1.41], [2.078, 0.659, 1.76], [1.651, 1.588, 5.374], [9.59, 7.656, 2.447], [7.472, 0.646, 8.936], [10.508, 9.993, 1.488], [2.453, 3.357, 1.203], [3.869, 1.529, 10.594], [3.947, 0.51, 4.67], [5.521, 9.482, 1.434], [10.547, 3.328, 5.463], [2.484, 10.114, 6.758], [9.434, 5.593, 4.751], [2.043, 8.583, 1.542], [5.747, 9.289, 8.887], [6.187, 6.569, 6.524], [7.909, 3.596, 5.785], [6.551, 5.172, 4.145], [8.798, 8.5, 10.65], [6.819, 5.542, 8.796], [9.613, 4.886, 7.375], [6.42, 0.014, 6.64], [9.78, 0.812, 4.921], [3.717, 1.728, 7.025], [2.672, 7.622, 7.339], [2.295, 7.215, 9.921], [8.125, 9.841, 2.268], [8.93, 5.046, 10.243], [1.924, 8.438, 4.893], [6.215, 0.443, 3.356], [7.132, 3.068, 9.743], [1.517, 10.142, 10.072], [2.163, 4.593, 3.526], [3.988, 6.893, 1.343], [5.675, 2.68, 4.658], [6.559, 5.181, 0.747], [7.02, 1.084, 0.894], [6.383, 7.901, 4.265], [7.83, 3.147, 3.095], [10.64, 3.869, 2.016], [4.432, 6.417, 8.702], [4.305, 6.28, 4.524], [9.364, 1.721, 10.448], [0.24, 8.574, 7.085], [4.22, 2.092, 2.56], [8.195, 9.081, 7.666]], "Si": [[5.547, 5.682, 7.737], [6.659, 10.489, 1.871], [7.06, 3.621, 4.387], [7.788, 1.619, 10.224], [0.045, 1.724, 5.858], [5.856, 6.53, 4.898], [2.779, 6.51, 8.514], [2.486, 7.119, 0.856], [6.899, 9.982, 8.02], [1.714, 8.643, 6.467], [3.157, 1.851, 1.272], [1.399, 10.023, 0.979], [5.007, 1.42, 3.815], [1.478, 4.354, 2.1], [9.395, 4.445, 5.86], [2.942, 0.81, 5.982], [7.377, 4.676, 10.114], [9.252, 8.869, 1.47]], "Sr": [[4.598, 4.805, 2.433], [9.692, 1.666, 2.489], [2.78, 4.128, 5.99], [6.128, 2.325, 7.304], [8.017, 9.595, 5.087], [0.033, 3.618, 9.14], [8.668, 5.364, 2.219], [4.081, 8.63, 3.455], [10.1, 10.358, 8.782], [0.66, 6.782, 3.852], [9.191, 7.004, 8.414], [3.652, 10.537, 8.975], [5.944, 7.618, 10.622]]}}, "structure_relaxed_by_dft": {"cubic_cell_side_angstrom": 10.67, "positions_angstrom": {"O": [[5.016, 4.359, 7.192], [0.0, 1.667, 7.431], [2.065, 5.344, 7.975], [1.509, 5.86, 1.426], [2.087, 0.592, 1.713], [1.627, 1.666, 5.268], [9.573, 7.684, 2.51], [7.495, 0.674, 8.9], [10.499, 9.977, 1.47], [2.384, 3.281, 1.182], [3.822, 1.486, 10.515], [3.931, 0.554, 4.625], [5.544, 9.459, 1.498], [10.448, 3.328, 5.385], [2.379, 10.228, 6.653], [9.371, 5.62, 4.802], [2.01, 8.524, 1.537], [5.749, 9.33, 8.954], [6.248, 6.557, 6.53], [7.841, 3.582, 5.789], [6.572, 5.182, 4.122], [8.71, 8.471, 0.045], [6.88, 5.582, 8.831], [9.561, 4.819, 7.4], [6.373, 10.65, 6.662], [9.762, 0.779, 4.956], [3.683, 1.788, 6.963], [2.802, 7.926, 7.52], [2.335, 7.139, 9.957], [8.128, 9.886, 2.306], [8.964, 5.007, 10.285], [2.006, 8.286, 4.965], [6.219, 0.492, 3.348], [7.124, 3.079, 9.754], [1.489, 10.066, 10.047], [2.242, 4.558, 3.521], [3.985, 6.864, 1.417], [5.605, 2.737, 4.588], [6.574, 5.187, 0.758], [6.988, 1.05, 0.845], [6.35, 7.873, 4.26], [7.817, 3.144, 3.094], [10.636, 3.864, 2.136], [4.497, 6.453, 8.697], [4.311, 6.205, 4.611], [9.356, 1.729, 10.454], [0.27, 8.554, 7.096], [4.215, 2.06, 2.471], [8.182, 9.071, 7.693]], "Si": [[5.62, 5.693, 7.765], [6.658, 10.504, 1.881], [7.038, 3.624, 4.372], [7.784, 1.619, 10.209], [0.032, 1.758, 5.82], [5.859, 6.506, 4.926], [2.857, 6.621, 8.489], [2.49, 7.064, 0.887], [6.887, 9.972, 8.037], [1.75, 8.683, 6.495], [3.134, 1.795, 1.207], [1.382, 9.963, 0.95], [4.985, 1.448, 3.763], [1.485, 4.308, 2.131], [9.337, 4.432, 5.87], [2.903, 0.897, 5.904], [7.402, 4.678, 10.137], [9.227, 8.877, 1.508]], "Sr": [[4.636, 4.772, 2.427], [9.694, 1.648, 2.54], [2.926, 4.198, 5.948], [6.121, 2.302, 7.328], [7.992, 9.577, 5.114], [0.009, 3.562, 9.124], [8.675, 5.374, 2.232], [4.083, 8.572, 3.485], [10.096, 10.383, 8.726], [0.619, 6.75, 3.906], [9.266, 6.996, 8.402], [3.604, 10.477, 8.871], [5.986, 7.645, 10.64]]}}, "run_times": ["a learned potential's quench at 7 K/ps in LAMMPS, 4 melts to a run, 4 runs (400 atoms): 2,784 to 5,214 s each on 4 vCPUs (AMD EPYC).", "a learned potential's quench of 6 small cells in LAMMPS (80 atoms): 303 s on 4 vCPUs (AMD EPYC).", "r²SCAN relaxation, 6 runs (80 atoms): 40 to 64 s each on 16 vCPUs (Intel Xeon).", "r²SCAN single point, 6 runs (80 atoms): 7 to 14 s each on 16 vCPUs (Intel Xeon).", "HSE06 single point, 6 runs (80 atoms): 21 to 28 s each on 16 vCPUs (Intel Xeon)."]}